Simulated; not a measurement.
{"material": "Fd-3m PrPt₂(111) on R-3c IrF₃(01-12)", "family": "metals on semiconductors and insulators", "design": {"substrate": "IrF3", "film": "PrPt2", "fit": 1}, "method": "One abrupt interface between two stoichiometric slabs in vacuum, at 0 K, with the film strained to the substrate. Indices are on the axes of each space group's standard setting. Each crystal was relaxed beforehand in r²SCAN+rVV10 in VASP. The learned potential PET-MAD ranked its faces and endings, and with D3 chose the arrangement, and but for magnetic metals and some other magnets set the film's thinning and inner displacements and each slab's far face, which DFT holds as they are. r²SCAN+rVV10 in our DFT code (PAW, 480 eV, dipole correction) relaxed up to 6 Å on each side of the interface, and the same atoms of each slab alone, for up to three pairs of endings. The values are those of the pair with the highest work of separation less the cost of its two cuts, which is the potential's less what the bare slabs gain in DFT. Band edges are those of the unstrained bulk crystals in HSE06, plus any spin–orbit shift from r²SCAN in VASP, lined up by the atoms' potentials in each slab's middle, and followed to the interface along any field there.", "check_against_measurements": {"summary": "The barriers were compared with published measurements on 249 pairs, whatever face was measured and with a pair's two barriers related by its measured gap, and were 0.45 eV off for electrons and 0.53 for holes (root mean square), with the largest misses on wide gaps. Their differences between two substrates under one metal beat predicting none, though for electrons only narrowly without the gaps of over 5 eV, but those between two metals on one substrate didn't: they were 0.44 eV off against 0.38, though 70% of those measured at 0.2 eV or more had the right sign. The works were compared with those of 62 pairs, mostly from liquid drops on ceramics or glass and then raised by 28% (the median by which the solid metals' calculated surface energies exceed their liquids' measured surface tensions), and were 0.76 J/m² too high on average, most of all on nitrides, SiC and diamond, and their differences were worse than predicting none (1.04 against 0.54 J/m²). The dipole is unchecked. Where two metals' barriers were calculated to differ by 0.65 eV or more, the measured difference was typically a third of that, so a ranking of metals is the calculation's, and may not hold in real contacts. The 25 electron barriers that were calculated at 0.6 eV or less, with 1.5 eV or more for holes, were 0.5 eV too low on average. About a fifth of the library was added after this comparison: most of its magnets, ordered alloys and semimetals, every crystal of over 24 atoms, and those with Pr, Nd or a noble gas. Eleven electron barriers with those metals, seven of them Cr's, were then 0.77 eV off, or 0.43 without Cr on BN, which was 2.2 eV too low. Three more were stopped unfinished.", "properties": {"electron barrier": {"bar": "missed, with an error in a change of substrate of 0.63 eV, against a bar of 0.40 and 1.31 for predicting no change", "least_change_taken_as_resolved": "0.65 eV"}, "hole barrier": {"bar": "missed, with an error in a change of substrate of 0.80 eV, against a bar of 0.40 and 1.71 for predicting no change", "least_change_taken_as_resolved": "0.8 eV"}}, "failed": {"a barrier's change between two metals on one substrate": "an error of 0.44 eV, against a bar of 0.40 and 0.38 for predicting no change", "work of separation": "an error in a change of 1.04 J/m², against a bar of 0.45 and 0.54 for predicting no change"}}, "known_limit": "Against measurements of liquid metals on crystals with a gap, this method's works of separation did worse than predicting no change. They are those of ideal, clean faces, and can be many times the measured ones, above all on diamond, SiC and nitrides. Our DFT code often warns that a k-mesh, which is shifted off Γ, lacks the crystal's symmetry. For 107 bulk crystals with that warning, the HSE06 gaps were within 0.1 eV of VASP's. Its effect on the slabs is untested.", "warnings": ["The 4f electrons of Pr are held in the core, as for a trivalent atom, by pslibrary's PAW files with an added f projector that was set by agreement with VASP.", "Nothing tests how far the two crystals would react in time, or whether this interface could be grown. Other faces, endings or oxygen contents can give very different values."], "caution": "Some of these results are doubtful; see the notes after them.", "substrate": {"formula": "IrF3", "space_group": "R-3c", "lattice_lengths_A": [4.888, 4.888, 13.604], "face": "(01-12)", "cells_in_the_ending": 1, "outer_planes_before_relaxing": "F, F₂ at 1.2 Å, Ir₂ at 1.8 Å, F₂ at 2.4 Å (the cut goes through a plane of F₂, and leaves it partly filled, with F)", "on_the_relaxed_bare_face": "each element's outermost atom lies at a depth of 0.0 Å for F and 1.7 Å for Ir", "hse06_gap_eV": 3.23, "r2scan_rvv10_gap_without_spin_orbit_coupling_eV": 1.74, "spin_orbit_coupling_included": true, "bare_ionisation_energy_eV": 8.38, "bare_electron_affinity_eV": 5.15}, "film": {"formula": "PrPt2", "space_group": "Fd-3m", "lattice_lengths_A": [7.769, 7.769, 7.769], "face": "(111)", "cells_in_the_ending": 1, "outer_planes_before_relaxing": "Pt, Pr at 0.6 Å, Pt₃ at 2.2 Å", "on_the_relaxed_bare_face": "each element's outermost atom lies at a depth of 0.0 Å for Pr and 0.2 Å for Pt", "note": "The lattice lengths are the unstrained crystal's, and the bare levels the strained film's.", "bare_work_function_eV": 3.31}, "fit": "2 cells of PrPt₂(111) on 2 of IrF₃(01-12), with [10-1] along [01-1-1], in 52.2 Å² and 132 atoms; the film is strained by +2.8% and −2.8% in the plane and +0.2% along its normal", "values": {"electron_barrier_eV": 2.12, "hole_barrier_eV": 1.11, "work_of_separation_J_per_m2": 3.12, "shortest_distance_across_A": 2.37, "interface_dipole_eV": -3.96}, "standard_errors": {"work_of_separation_J_per_m2": 0.1, "electron_barrier_eV": 0.22, "hole_barrier_eV": 0.22, "interface_dipole_eV": 0.56, "shortest_distance_across_A": 0.02}, "definitions": {"electron_barrier_eV": "The substrate's conduction edge less the Fermi level.", "hole_barrier_eV": "The Fermi level less the substrate's valence edge.", "work_of_separation_J_per_m2": "The energy to part the interface into two relaxed slabs, with the film still strained.", "shortest_distance_across_A": "The shortest distance between an atom of the substrate and one of the film.", "interface_dipole_eV": "How far joining raises the film's levels against the substrate's, from where a common vacuum level puts them.", "standard_errors": "Rough allowances for tied endings, a field in a slab, charge in r²SCAN's bands or a semimetal's gap on the k-mesh. They aren't statistical, and leave out the method's own error."}, "search": ["the learned potential PET-MAD, with D3's dispersion, relaxed 48 placings of 3 pairs of endings, and has a work of separation of 3.25 J/m² for this one", "IrF₃ ends, before relaxing and in one cell of its face, in F, F₂ at 1.2 Å, Ir₂ at 1.8 Å, F₂ at 2.4 Å (the cut goes through a plane of F₂, and leaves it partly filled, with F)", "PrPt₂ ends, before relaxing and in one cell of its face, in Pt, Pr at 0.6 Å, Pt₃ at 2.2 Å", "the potential has no spin, and was given La in place of Pr"], "other_endings": ["in the same DFT with PrPt₂ ending in Pr, Pt₃ at 1.7 Å, which ranks 0.16 J/m² behind: electron barrier 2.41 eV, hole barrier 0.82 eV, dipole −5.08 eV and work of separation 2.98 J/m², with a bare work function of 2.47 eV for PrPt₂ and Pr–F nearest across (its joined cell's furthest atom, of Pr, moved 3.50 Å; less sure, for a field in a slab, states deep in a bare slab's gap, a rearranged joined cell and the start of a reaction or of mixing)", "in the same DFT with PrPt₂ ending in Pr, Pt at 0.6 Å, Pr at 1.1 Å, Pt₃ at 2.8 Å, which ranks 0.31 J/m² behind: electron barrier 1.68 eV, hole barrier 1.55 eV, dipole −3.27 eV and work of separation 2.93 J/m², with a bare work function of 3.56 eV for PrPt₂ and Pr–F nearest across (its joined cell's furthest atom, of F, moved 0.47 Å; less sure, for states deep in a bare slab's gap)", "another pair of endings ties with the first, in this ranking or in the potential's alone, so its values could have come first"], "bonding": "shortest distance across 2.37 Å (Pr–F, the film's atom first); contacts within 1.17 times their covalent radii and 0.7 Å of both atoms' shortest: Pr–F 11.5 per nm² at 2.37–2.62 Å, Pt–Ir 3.8 per nm² at 2.58–2.67 Å", "structure": {"cell_A": [[0.0, 5.341, 0.0], [-9.776, 0.0, 0.0], [0.0, 0.0, 50.4]], "symbols": "F F F Ir Ir F F F F F F Ir Ir F F F F F F Ir Ir F F F F F F Ir Ir F F F F F F Ir Ir F F F F F F Ir Ir F F F F F F Ir Ir F F F F F F Ir Ir F F F F F F Ir Ir F F F F F F Ir Ir F F F F F F Ir Ir F F F F F F Ir Ir F F F Pr Pt Pt Pt Pr Pt Pr Pt Pt Pt Pr Pt Pr Pt Pt Pt Pr Pt Pr Pt Pt Pt Pr Pt Pr Pt Pt Pt Pr Pt Pr Pt Pt Pt Pr Pt", "substrate_atoms": 96, "positions_from_the_learned_potential_A": [[-0.93, 2.57, 7.61], [-3.36, 3.2, 8.62], [-4.18, 0.54, 8.6], [-4.98, 2.25, 9.3], [-2.55, 4.91, 9.3], [-1.74, 1.31, 9.93], [-0.87, 3.98, 9.93], [-3.32, 4.66, 11.11], [-4.06, 1.97, 11.11], [-0.79, 0.01, 12.27], [-1.65, 2.68, 12.28], [-2.44, 4.41, 12.91], [-4.89, 1.74, 12.92], [-4.1, 3.47, 13.56], [-3.23, 0.8, 13.56], [-0.87, 1.52, 14.72], [-1.58, 4.19, 14.72], [-3.23, 2.24, 15.88], [-4.1, 4.91, 15.88], [-4.89, 1.3, 16.52], [-2.44, 3.97, 16.52], [-1.65, 0.36, 17.15], [-0.79, 3.03, 17.15], [-3.31, 3.75, 18.32], [-4.02, 1.08, 18.32], [-0.79, 4.48, 19.48], [-1.65, 1.81, 19.48], [-2.44, 3.54, 20.11], [-4.89, 0.87, 20.11], [-4.1, 2.6, 20.75], [-3.23, 5.27, 20.75], [-0.87, 0.65, 21.91], [-1.58, 3.32, 21.91], [-3.23, 1.37, 23.07], [-4.1, 4.04, 23.07], [-4.89, 0.43, 23.71], [-2.44, 3.1, 23.72], [-1.63, 4.81, 24.38], [-0.8, 2.15, 24.38], [-3.28, 2.8, 25.53], [-4.12, 0.17, 25.51], [-0.75, 3.5, 26.83], [-1.68, 0.83, 26.8], [-2.44, 2.62, 27.34], [-4.99, 5.15, 27.54], [-4.24, 1.72, 27.87], [-3.14, 4.41, 27.96], [-1.64, 2.58, 29.21], [-5.81, 2.57, 7.61], [-8.25, 3.2, 8.62], [-9.07, 0.54, 8.6], [-0.09, 2.25, 9.3], [-7.44, 4.91, 9.3], [-6.63, 1.31, 9.93], [-5.76, 3.98, 9.93], [-8.2, 4.66, 11.11], [-8.95, 1.97, 11.11], [-5.68, 0.01, 12.27], [-6.54, 2.68, 12.28], [-7.33, 4.41, 12.91], [-0.0, 1.74, 12.92], [-8.99, 3.47, 13.56], [-8.12, 0.8, 13.56], [-5.75, 1.52, 14.72], [-6.47, 4.19, 14.72], [-8.12, 2.24, 15.88], [-8.99, 4.91, 15.88], [-9.78, 1.3, 16.52], [-7.33, 3.97, 16.52], [-6.54, 0.36, 17.15], [-5.68, 3.03, 17.15], [-8.2, 3.75, 18.32], [-8.91, 1.08, 18.32], [-5.68, 4.48, 19.48], [-6.54, 1.81, 19.48], [-7.33, 3.54, 20.11], [-9.78, 0.87, 20.11], [-8.99, 2.6, 20.75], [-8.12, 5.27, 20.75], [-5.75, 0.65, 21.91], [-6.47, 3.32, 21.91], [-8.12, 1.37, 23.07], [-8.99, 4.04, 23.07], [-9.77, 0.43, 23.72], [-7.32, 3.1, 23.72], [-6.51, 4.81, 24.37], [-5.7, 2.14, 24.38], [-8.12, 2.91, 25.56], [-9.0, 0.19, 25.52], [-5.66, 3.4, 26.83], [-6.67, 0.69, 26.86], [-7.35, 2.5, 27.37], [-0.09, 5.23, 27.58], [-9.13, 1.74, 27.95], [-8.13, 4.26, 28.14], [-6.88, 2.03, 29.28], [-7.45, 0.37, 42.79], [-5.05, 1.71, 41.28], [-5.05, 4.37, 41.28], [-7.47, 3.03, 41.28], [-7.48, 0.37, 39.51], [-4.19, 0.37, 39.01], [-5.79, 3.04, 38.44], [-3.33, 4.37, 36.75], [-3.34, 1.7, 36.75], [-5.78, 0.36, 36.75], [-5.73, 3.04, 35.03], [-7.39, 0.36, 34.54], [-4.1, 0.37, 33.61], [-6.5, 4.48, 32.28], [-6.51, 1.82, 32.37], [-4.06, 3.09, 32.2], [-3.51, 1.03, 30.01], [-5.26, 4.21, 30.01], [-2.57, 3.04, 42.79], [-0.16, 4.39, 41.28], [-0.16, 1.7, 41.28], [-2.59, 0.36, 41.28], [-2.6, 3.04, 39.51], [-9.08, 3.04, 39.01], [-0.9, 0.37, 38.44], [-8.22, 1.7, 36.75], [-8.23, 4.37, 36.75], [-0.89, 3.03, 36.75], [-0.92, 0.37, 35.05], [-2.52, 3.02, 34.51], [-8.94, 3.06, 33.81], [-1.55, 1.67, 32.31], [-1.55, 4.34, 32.34], [-8.91, 0.4, 32.31], [-8.99, 2.87, 30.11], [-0.6, 0.09, 30.09]], "relaxed_positions_A": [[-0.93, 2.57, 7.61], [-3.36, 3.2, 8.62], [-4.18, 0.54, 8.6], [-4.98, 2.25, 9.3], [-2.55, 4.91, 9.3], [-1.74, 1.31, 9.93], [-0.87, 3.98, 9.93], [-3.32, 4.66, 11.11], [-4.06, 1.97, 11.11], [-0.79, 0.01, 12.27], [-1.65, 2.68, 12.28], [-2.44, 4.41, 12.91], [-4.89, 1.74, 12.92], [-4.1, 3.47, 13.56], [-3.23, 0.8, 13.56], [-0.87, 1.52, 14.72], [-1.58, 4.19, 14.72], [-3.23, 2.24, 15.88], [-4.1, 4.91, 15.88], [-4.89, 1.3, 16.52], [-2.44, 3.97, 16.52], [-1.65, 0.36, 17.15], [-0.79, 3.03, 17.15], [-3.31, 3.75, 18.32], [-4.02, 1.08, 18.32], [-0.79, 4.48, 19.48], [-1.65, 1.81, 19.48], [-2.44, 3.54, 20.11], [-4.89, 0.87, 20.11], [-4.1, 2.6, 20.75], [-3.23, 5.27, 20.75], [-0.87, 0.65, 21.91], [-1.58, 3.32, 21.91], [-3.23, 1.37, 23.07], [-4.1, 4.04, 23.07], [-4.89, 0.43, 23.72], [-2.44, 3.1, 23.7], [-1.64, 4.82, 24.38], [-0.79, 2.16, 24.37], [-3.29, 2.83, 25.5], [-4.11, 0.21, 25.52], [-0.75, 3.56, 26.79], [-1.63, 0.88, 26.73], [-2.42, 2.64, 27.28], [-4.95, 5.16, 27.54], [-4.17, 1.7, 27.88], [-3.12, 4.42, 27.88], [-1.68, 2.59, 29.16], [-5.81, 2.57, 7.61], [-8.25, 3.2, 8.62], [-9.07, 0.54, 8.6], [-0.09, 2.25, 9.3], [-7.44, 4.91, 9.3], [-6.63, 1.31, 9.93], [-5.76, 3.98, 9.93], [-8.2, 4.66, 11.11], [-8.95, 1.97, 11.11], [-5.68, 0.01, 12.27], [-6.54, 2.68, 12.28], [-7.33, 4.41, 12.91], [-0.0, 1.74, 12.92], [-8.99, 3.47, 13.56], [-8.12, 0.8, 13.56], [-5.75, 1.52, 14.72], [-6.47, 4.19, 14.72], [-8.12, 2.24, 15.88], [-8.99, 4.91, 15.88], [-9.78, 1.3, 16.52], [-7.33, 3.97, 16.52], [-6.54, 0.36, 17.15], [-5.68, 3.03, 17.15], [-8.2, 3.75, 18.32], [-8.91, 1.08, 18.32], [-5.68, 4.48, 19.48], [-6.54, 1.81, 19.48], [-7.33, 3.54, 20.11], [-9.78, 0.87, 20.11], [-8.99, 2.6, 20.75], [-8.12, 5.27, 20.75], [-5.75, 0.65, 21.91], [-6.47, 3.32, 21.91], [-8.12, 1.37, 23.07], [-8.99, 4.04, 23.07], [-9.77, 0.43, 23.72], [-7.32, 3.1, 23.72], [-6.52, 4.82, 24.39], [-5.69, 2.15, 24.39], [-8.1, 2.9, 25.56], [-8.97, 0.2, 25.52], [-5.65, 3.43, 26.86], [-6.64, 0.73, 26.89], [-7.35, 2.53, 27.38], [-0.08, 5.27, 27.55], [-9.11, 1.76, 27.97], [-8.19, 4.24, 28.18], [-6.97, 2.13, 29.32], [-7.47, 0.36, 42.74], [-5.07, 1.7, 41.23], [-5.07, 4.35, 41.23], [-7.49, 3.02, 41.23], [-7.5, 0.36, 39.46], [-4.21, 0.35, 38.95], [-5.81, 3.02, 38.39], [-3.35, 4.36, 36.7], [-3.36, 1.69, 36.7], [-5.8, 0.35, 36.7], [-5.77, 3.03, 35.03], [-7.44, 0.34, 34.49], [-4.14, 0.38, 33.69], [-6.56, 4.43, 32.28], [-6.55, 1.77, 32.35], [-4.11, 3.1, 32.24], [-3.6, 1.15, 30.11], [-5.26, 4.25, 30.03], [-2.58, 3.03, 42.74], [-0.18, 4.37, 41.23], [-0.18, 1.68, 41.23], [-2.6, 0.35, 41.23], [-2.61, 3.03, 39.46], [-9.1, 3.02, 38.95], [-0.92, 0.35, 38.39], [-8.24, 1.69, 36.7], [-8.25, 4.36, 36.7], [-0.91, 3.02, 36.7], [-0.93, 0.35, 35.04], [-2.54, 3.01, 34.48], [-8.96, 3.03, 33.82], [-1.59, 1.68, 32.33], [-1.59, 4.35, 32.34], [-8.97, 0.38, 32.28], [-9.15, 2.83, 30.16], [-0.72, 0.1, 30.05]], "largest_force_eV_per_A": 0.048}, "notes_on_the_results": {"warnings": ["The slab of IrF₃ carries a field, by which its levels are put 0.19 eV higher at the interface than in its middle. The values are less sure for that.", "Alone, the slab of IrF₃ has states deep in its gap, as a face that isn't fully reconstructed does. Its bare levels, the dipole and the work may therefore be far from a real surface's, and so may the line-up where the crystals hardly bond.", "The joined cell has rearranged, moving an atom of Pt in PrPt₂ by 1.3 Å, and another search could end elsewhere.", "Alone, the slab of PrPt₂ has rearranged, moving an atom of Pt by 2.4 Å. Its bare levels are that slab's, and the work is measured against it."]}, "run_times": ["structure search with the learned potential PET-MAD and D3 (132 atoms): 527 s on 16 vCPUs (AMD EPYC).", "r²SCAN+rVV10 potentials and edges of a bulk crystal in our DFT code (8 atoms): 5 s on 16 vCPUs (AMD EPYC).", "HSE06 band edges of a bulk crystal in our DFT code (8 atoms): 9 s on 16 vCPUs (AMD EPYC).", "r²SCAN+rVV10 relaxation of a slab in our DFT code, 5 runs (36 to 132 atoms): 108 to 746 s each on 16 vCPUs (AMD EPYC, Intel Xeon).", "r²SCAN+rVV10 single point of a slab in our DFT code, 5 runs (36 to 132 atoms): 75 to 497 s each on 16 vCPUs (AMD EPYC, Intel Xeon).", "r²SCAN+rVV10 relaxation of a slab in our DFT code, 2 runs (36 atoms): 293 to 364 s each on 16 vCPUs (AMD EPYC, Intel Xeon).", "r²SCAN+rVV10 single point of a slab in our DFT code, 2 runs (36 atoms): 110 to 119 s each on 16 vCPUs (AMD EPYC)."]}